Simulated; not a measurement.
{"series": "Co in place of Rh at the dislocations of Rh", "what_changes": "the dislocation", "about": "These values are gathered from the members' own records, and the series may have further members that aren't given here. A pair of members is compared in the methods that have both. The methods disagree on it if two put it in opposite orders, each by more than any stated margin, and it's otherwise too close to tell if one is within that margin. Signs are counted likewise. A percentage is null where the mean size is within the margin. Agreement between methods doesn't show that they're right.", "quantities": [{"quantity": "the binding energy at the best place found, in eV (positive for attraction)", "methods_and_checks": ["Plane-wave PAW DFT, on periodic arrays of dislocations 1 to 4 nm apart. PBEsol relaxed the structures, or RPBE those of Fe, Co and Ni, and the other methods are single points. This kind of calculation narrowly missed its check against measurements. r²SCAN gave 9 of 13 bindings within a factor of 1.5 (median error 18%), while H in Al, N in Fe, O in Ta and Ag in Al were 36 to 70% too weak. Differences between like cases had 13 of 16 signs right, but a median error of 53%, where 50% was allowed. That covers only the hosts Al, Fe, Ni, Cu, Ag, Ta and W."], "members": [{"member": "1/2⟨110⟩ edge dislocation", "note": "Its record lists doubts."}, {"member": "1/2⟨110⟩ 60° dislocation", "note": "Its record lists doubts.", "r²SCAN": 0.3}]}]}